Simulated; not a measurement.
{"reaction": "TiH2Br2 + H2 → TiH3Br + HBr", "what": "Hydrogenolysis in the gas: one H of H2 takes the place of Br on Ti, and that leaves with the other.", "about": "One reaction of two uncharged molecules in the gas. The first is a precursor for atomic layer or chemical vapour deposition, a fragment of one or the product of its earlier exchanges, and the other a co-reactant, etchant, by-product or radical that it may meet. Such reactions run where doses overlap, and are only analogues of those on a surface. The reaction was listed by rule, so the same pair may react faster in another way, and its molecules may never have been made. Each is taken as a monomer, though some, such as BH3 and many of Al's, dimerise. Formulas show which atoms are joined, and no multiple bonds.", "method": {"program": "PySCF 2.15.1, in Gaussian basis sets with density fitting. Elements beyond Kr have scalar-relativistic core potentials, and lighter ones no relativity.", "search": "The learned potential OrbMol-v2 searched each molecule's shapes, conformers and spins. It sought the path from random guesses with the bonds half made, and by drawing the free molecules together, and followed each saddle down on both sides. Isomers of one complex are taken to interconvert freely.", "structures": "The lowest few forms of each molecule and the lowest path's saddles were relaxed in ωB97X-D3(BJ), in def2-TZVP with def2-SVP on C and H. So were that path's intermediates, and the reactants' complex and the deepest one where the potential binds them by over 34 kJ/mol, in one whole spin. That functional also gave the harmonic vibrations (by finite differences), the dipoles, the Mayer bond orders and the Hirshfeld charges, whose free atoms are spherical, spin-restricted Hartree–Fock ones.", "energies": "Single points on those structures in def2-TZVPD, with no counterpoise correction. ωB97M-V is the main method, and each molecule has the spin that is lowest in it. Open shells are unrestricted, and so is a singlet saddle, pair's complex or molecule with a partly filled d shell, where ωB97X-D3(BJ) finds that lower. Those states were tested for stability only in that functional, from which the others start. The d⁰ molecules of Cr, Ru and Os were tested too, unless a doubt says otherwise, but are taken as open shells only where all four functionals prefer that by 8 kJ/mol or more, since exact exchange favours it. Other singlet molecules are restricted and untested. r²SCAN has no exact exchange, and usually puts barriers too low. Spin–orbit coupling is left out, but for the levels of free O, OH and halogen atoms, which are from separate first-order PBE0 runs in our DFT code.", "CCSD(T)": "On restricted Hartree–Fock orbitals with a frozen core, in def2-TZVPP, plus MP2's change on going to def2-QZVPP. It isn't extrapolated to a complete basis. Transition metals' outer s and p shells, and the d shells of Ga to Br and In to I, are correlated in these valence bases with no counterpoise correction, which overbinds their saddles and complexes (by up to 26 kJ/mol, or 39%, in a few tests in MP2).", "thermal_terms": "Ideal gases at 1 bar, of rigid rotors with unscaled harmonic vibrations, each in one conformer. The entropy of modes under about 100 cm⁻¹ is damped by Grimme's formula. All the methods share these terms.", "rates": "Transition-state theory from the free reactants over each saddle, with Eckart's tunnelling. That is in series with their meeting, as hard spheres 5 Å across, and with the products' parting, by detailed balance with such a meeting (or for a single product, with its falling apart at kT/h). They're forward rates, in the limit of high pressure, with any complex in a steady state. An error of 10 kJ/mol changes one eightfold at 300 °C. The shared entropies' error can be tenfold too, and isn't in the spread."}, "known_errors": ["Against measurements on small molecules, ωB97M-V missed three of our five marks. Its reaction enthalpies are off by 7 kJ/mol on average (8%) in 27 cases with no transition metal, which passed, and by 20 (24%) in 14 with one, which missed. Its 16 rates of abstraction are off threefold on average, which passed. Its 12 other rates are off twentyfold, and their changes between like cases by 106%, which missed. The worst are its only two of transition metals: Ti(NMe2)4 with NH3 is ten million times too slow, for no known reason, and Fe(CO)4 with H2, which changes spin, 20,000 times too fast. Its 20 activation energies are off by 7 kJ/mol (42%), which missed. In that order CCSD(T), which lacks that Ti case, is off by 6%, 16%, elevenfold, eightfold and 21%. Four more cases have no calculated rate. Nearly all the rates are of silanes and germanes, and none is of Mo, W, Ru, Rh or Ir, nor of an exchange between centres, a silylation, an addition to an oxo or a transfer of O.", "In 47 random cases with a rate, most of them small, a separate search from other random starts gave one over ten times higher in 1 (2%), by 300,000 times, and over ten times lower in 2.", "DFT refines only the potential's lowest saddle for a stage, unless that fails. "], "molecules": {"TiH2Br2": {"spin": "singlet", "reacting_bonds": ["Ti–Br 2.31 Å, order 1.17"], "dipole_D": 0.24, "symmetry_number": 2}, "H2": {"spin": "singlet", "reacting_bonds": ["H–H 0.76 Å, order 1.00"], "dipole_D": 0.0, "symmetry_number": 2}, "TiH3Br": {"spin": "singlet", "reacting_bonds": ["Ti–H 1.68 Å, order 0.97"], "dipole_D": 0.68, "symmetry_number": 3}, "HBr": {"spin": "singlet", "reacting_bonds": ["H–Br 1.42 Å, order 0.99"], "dipole_D": 0.95, "symmetry_number": 1}}, "reaction_enthalpy_at_298_K_kJ_mol": {"ωB97M-V": 187.9, "PW6B95-D3(BJ)": 200.0, "PBE0-D3(BJ)": 197.0, "r²SCAN-D4": 209.5, "CCSD(T)": 206.0, "range": "21.6 kJ/mol, 11% of their mean size", "signs": "agree"}, "of_which_zero_point_kJ_mol": 1.2, "reaction_entropy_at_298_K_J_mol_K": 21.0, "ωB97M-V_reaction_free_energy_at_1_bar_kJ_mol": {"100 °C": 179.8, "200 °C": 177.6, "300 °C": 175.5, "400 °C": 173.4}, "paths": [{"whole_spin": "singlet", "tries": 64, "path": "The lowest found. A lower one may exist.", "stages": [{"no_barrier": "On the potential the free products can fall together into the reactants' complex with no barrier. ωB97X-D3(BJ) single points at 18 places on that approach, from +0 to -236 kJ/mol over those molecules in their lowest spins, show none over 4 kJ/mol, though one between two of them wouldn't show, and that functional and basis tend to bind more than ωB97M-V does."}], "lowest_complexes_found": [{"what": "the products' complex", "enthalpy_over_the_free_reactants_at_298_K_kJ_mol": {"ωB97M-V": 161.9, "PW6B95-D3(BJ)": 170.0, "PBE0-D3(BJ)": 163.4, "r²SCAN-D4": 174.7, "range": "12.8 kJ/mol, 8% of their mean size", "signs": "agree"}, "entropy_at_298_K_J_mol_K": -100.5, "parting": ["Ti–Br 2.70 Å, order 0.40", "H–H 3.08 Å, order 0.00"], "forming": ["Ti–H 1.69 Å, order 0.97", "H–Br 1.43 Å, order 0.95"], "charge_on_the_first_reactants_atoms_e": 0.01}]}], "rates": {"no_saddle": "The methods enter only by the reaction's free energy, so their agreement says nothing of the rate's error.", "°C": [100, 200, 300, 400], "log10_rate_constant_cm3_per_molecule_and_s": {"ωB97M-V": [-34.7, -29.1, -25.4, -22.8], "PW6B95-D3(BJ)": [-36.4, -30.4, -26.5, -23.8], "PBE0-D3(BJ)": [-36.0, -30.1, -26.2, -23.5], "r²SCAN-D4": [-37.7, -31.4, -27.4, -24.5], "CCSD(T)": [-37.2, -31.1, -27.1, -24.2], "range": [3.0, 2.3, 2.0, 1.7]}, "ωB97M-V_log10_chance_per_collision": [-25.9, -20.3, -16.7, -14.2], "ωB97M-V_limited_at_300_°C_by": "the products' parting, so this is only a ceiling, and the need to line up can make the real rate far lower"}, "run_times": ["search over shapes, conformers and spins, with the learned potential OrbMol-v2, 4 runs (2 to 5 atoms): 12 to 18 s each on 4 vCPUs (AMD EPYC, Intel Xeon).", "ωB97X-D3(BJ) relaxations and vibrations, and single points in four functionals, in PySCF (5 atoms): 139 s on 8 vCPUs (Intel Xeon).", "ωB97X-D3(BJ) relaxations and vibrations, and single points in four functionals, in PySCF, 3 runs (2 to 5 atoms): 8 to 59 s each on 4 vCPUs (AMD EPYC).", "search for a reaction's path, with the learned potential OrbMol-v2 (7 atoms): 96 s on 16 vCPUs (Intel Xeon).", "ωB97X-D3(BJ) single points along a path, in PySCF (7 atoms): 169 s on 8 vCPUs (AMD EPYC).", "ωB97X-D3(BJ) relaxation of a complex, its vibrations, and single points in four functionals, in PySCF (7 atoms): 211 s on 8 vCPUs (AMD EPYC).", "CCSD(T) in a triple-zeta basis, and MP2 in that and a quadruple-zeta one, in PySCF (5 atoms): 159 s on 8 vCPUs (AMD EPYC).", "CCSD(T) in a triple-zeta basis, and MP2 in that and a quadruple-zeta one, in PySCF, 3 runs (2 to 5 atoms): 4 to 130 s each on 4 vCPUs (AMD EPYC)."]}